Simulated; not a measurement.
{"formula": "Cm(OH)3", "space_group": "P6_3/m", "property": "Bader charges", "method": {"name": "r²SCAN, with Bader's analysis of the density", "program": "our DFT code", "known_error": "In our tests on over 100 crystals, our DFT code's and VASP's mean charges of an element differed by 0.01 e in the median, and by about 0.3 e at most, in perchlorates, where our DFT code's match a calculation with all the electrons."}, "notes": ["A Bader charge is not an oxidation state: in a salt it's usually smaller, and in an alloy it also counts how the atoms share the space.", "Our own script averages the atoms' charges, and gives any maximum of the density on a bond between two like atoms of a non-metal or metalloid to those atoms.", "The values leave out spin–orbit coupling.", "The remaining notes are on the crystal's structure and ground state.", "Nearly all the compounds of Cm from which the hull is built are copies of like elements' compounds, so a missing competing phase is likelier than usual.", "The gap in r²SCAN is typically 20 to 30% too narrow, by our tests.", "With spin–orbit coupling a gap in r²SCAN is usually too narrow, so it needn't be nearer the real one than the gap without.", "r²SCAN can choose the wrong magnetic order, or give one to a crystal that really has none."], "values": {"mean_charges_e": {"Cm": 2.22, "O": -1.28, "H": 0.54}, "mean_basin_volumes_Å3": {"Cm": 16.1, "O": 13.6, "H": 3.0}}, "structure": {"cell": {"a": 6.418, "c": 3.703}, "sites": [["Cm", "2c", "1/3", "2/3", 0.25], ["O", "6h", 0.3927, 0.082, 0.25], ["H", "6h", 0.2744, 0.1325, 0.25]], "relaxed_in": "r²SCAN", "starting_structure": "a guess, made by putting other elements into another crystal's structure, with its cell estimated from like compounds, by learned potentials and a fit to DFT's volumes"}, "ground_state": {"method": "r²SCAN", "program": "our DFT code", "energy_above_hull_meV_per_atom": 0, "magnetic_order": "antiferromagnetic"}, "run_times": {"this_property": ["Our DFT code, r²SCAN single point with Bader charges (28 atoms, 180 k-points, spin-polarised): 35 s on 16 vCPUs (Intel Xeon)."]}}